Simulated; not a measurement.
{"series": "Diffusion of B along grain boundaries of Ru (hcp)", "what_changes": "the boundary", "about": "These values are gathered from the members' own records, and the series may have further members that aren't given here. A pair of members is compared in the methods that have both. The methods disagree on it if two put it in opposite orders, each by more than any stated margin, and it's otherwise too close to tell if one is within that margin. Signs are counted likewise. A percentage is null where the mean size is within the margin. Agreement between methods doesn't show that they're right.", "quantities": [{"quantity": "activation energy in the easiest direction, in eV", "methods_and_checks": ["r²SCAN forms and saddles in the DFT code, from a learned potential's search, with the other methods as single points on those structures, scaled to their own lattices. They're at 0 K, with one defect in a small periodic cell. Each activation energy counts from the lowest state in its own cell, so a boundary that binds the mover can have a higher one than the crystal and still carry more. H, B, C, N and O were made to travel only as interstitials. This sort missed its lab check, of activation energies in metals. Differences between guests in one metal were off by 0.41 eV, or 148% of their measured size. Differences between metals' self-diffusion were off by 0.50 eV, or 54% of their measured size. Most guests' measurements are of the triple product, which includes segregation, and were compared with the route's top over the guest in the perfect crystal. The median of three of our higher-energy boundaries stood for a polycrystal. Each was taken in its easiest direction, though a real polycrystal needs the harder ones too."], "members": [{"member": "Σ13 (31-40)[0001] symmetric tilt boundary", "r²SCAN": 1.13, "PBEsol": 1.26, "RPBE": 1.08}, {"member": "(10-11)[1-210] symmetric tilt boundary", "r²SCAN": 1.13, "PBEsol": 1.19, "RPBE": 1.07}, {"member": "(11-22)[1-100] symmetric tilt boundary", "r²SCAN": 2.22, "PBEsol": 2.39, "RPBE": 2.11}, {"member": "(10-13)[1-210] symmetric tilt boundary", "r²SCAN": 2.27, "PBEsol": 2.45, "RPBE": 2.15}, {"member": "(10-12)[1-210] symmetric tilt boundary", "r²SCAN": 0.86, "PBEsol": 0.89, "RPBE": 0.81}, {"member": "(11-21)[1-100] symmetric tilt boundary", "r²SCAN": 1.13, "PBEsol": 1.18, "RPBE": 1.07}, {"member": "(20-21)[1-210] symmetric tilt boundary", "r²SCAN": 0.98, "PBEsol": 1.01, "RPBE": 0.91}, {"member": "Σ7 (0001) twist boundary", "r²SCAN": 2.18, "PBEsol": 2.26, "RPBE": 2.03}, {"member": "Σ7 (21-30)[0001] symmetric tilt boundary", "r²SCAN": 1.12, "PBEsol": 1.24, "RPBE": 1.06}, {"member": "(11-23)[1-100] symmetric tilt boundary", "r²SCAN": 1.25, "PBEsol": 1.42, "RPBE": 1.21}, {"member": "(21-31) twin boundary", "r²SCAN": 1.0, "PBEsol": 1.13, "RPBE": 0.96}, {"member": "(11-24)[1-100] symmetric tilt boundary", "r²SCAN": 2.06, "PBEsol": 2.21, "RPBE": 1.91}], "agreement": {"margin": 0.05, "all methods": {"on_each_member's_sign": {"agree": 12, "disagree": 0}, "on_each_pair's_order": {"agree": 55, "disagree": 0, "too_close_to_tell": 11}}, "PBEsol against r²SCAN": {"on_each_member's_sign": {"agree": 12, "disagree": 0}, "on_each_pair's_order": {"agree": 55, "disagree": 0, "too_close_to_tell": 11}, "mean_difference": 0.108, "mean_absolute_difference_as_percent_of_the_mean_size": 7.5, "mean_absolute_difference_in_changes_between_members_as_percent_of_their_mean_size": 10.9}, "RPBE against r²SCAN": {"on_each_member's_sign": {"agree": 12, "disagree": 0}, "on_each_pair's_order": {"agree": 57, "disagree": 0, "too_close_to_tell": 9}, "mean_difference": -0.08, "mean_absolute_difference_as_percent_of_the_mean_size": 5.5, "mean_absolute_difference_in_changes_between_members_as_percent_of_their_mean_size": 7.6}}}, {"quantity": "segregation energy of the lowest state, in eV (negative where it's bound)", "methods_and_checks": ["r²SCAN forms and saddles in the DFT code, from a learned potential's search, with the other methods as single points on those structures, scaled to their own lattices. They're at 0 K, with one defect in a small periodic cell. Each activation energy counts from the lowest state in its own cell, so a boundary that binds the mover can have a higher one than the crystal and still carry more. H, B, C, N and O were made to travel only as interstitials. This sort missed its lab check, of activation energies in metals. Differences between guests in one metal were off by 0.41 eV, or 148% of their measured size. Differences between metals' self-diffusion were off by 0.50 eV, or 54% of their measured size. Most guests' measurements are of the triple product, which includes segregation, and were compared with the route's top over the guest in the perfect crystal. The median of three of our higher-energy boundaries stood for a polycrystal. Each was taken in its easiest direction, though a real polycrystal needs the harder ones too."], "members": [{"member": "Σ13 (31-40)[0001] symmetric tilt boundary", "r²SCAN": -1.81, "PBEsol": -1.96, "RPBE": -1.64}, {"member": "(10-11)[1-210] symmetric tilt boundary", "r²SCAN": -0.52, "PBEsol": -0.55, "RPBE": -0.47}, {"member": "(11-22)[1-100] symmetric tilt boundary", "r²SCAN": -1.52, "PBEsol": -1.62, "RPBE": -1.41}, {"member": "(10-13)[1-210] symmetric tilt boundary", "r²SCAN": -1.98, "PBEsol": -2.07, "RPBE": -1.81}, {"member": "(10-12)[1-210] symmetric tilt boundary", "r²SCAN": -0.96, "PBEsol": -1.01, "RPBE": -0.86}, {"member": "(11-21)[1-100] symmetric tilt boundary", "r²SCAN": -0.35, "PBEsol": -0.35, "RPBE": -0.32}, {"member": "(20-21)[1-210] symmetric tilt boundary", "r²SCAN": -1.56, "PBEsol": -1.64, "RPBE": -1.44}, {"member": "Σ7 (0001) twist boundary", "r²SCAN": -1.33, "PBEsol": -1.35, "RPBE": -1.22}, {"member": "Σ7 (21-30)[0001] symmetric tilt boundary", "r²SCAN": -1.95, "PBEsol": -2.08, "RPBE": -1.76}, {"member": "(11-23)[1-100] symmetric tilt boundary", "r²SCAN": -2.09, "PBEsol": -2.26, "RPBE": -1.93}, {"member": "(21-31) twin boundary", "r²SCAN": -2.27, "PBEsol": -2.46, "RPBE": -2.09}, {"member": "(11-24)[1-100] symmetric tilt boundary", "r²SCAN": -2.31, "PBEsol": -2.52, "RPBE": -2.11}], "agreement": {"margin": 0.05, "all methods": {"on_each_member's_sign": {"agree": 12, "disagree": 0}, "on_each_pair's_order": {"agree": 63, "disagree": 0, "too_close_to_tell": 3}}, "PBEsol against r²SCAN": {"on_each_member's_sign": {"agree": 12, "disagree": 0}, "on_each_pair's_order": {"agree": 63, "disagree": 0, "too_close_to_tell": 3}, "mean_difference": -0.102, "mean_absolute_difference_as_percent_of_the_mean_size": 6.5, "mean_absolute_difference_in_changes_between_members_as_percent_of_their_mean_size": 11.0}, "RPBE against r²SCAN": {"on_each_member's_sign": {"agree": 12, "disagree": 0}, "on_each_pair's_order": {"agree": 63, "disagree": 0, "too_close_to_tell": 3}, "mean_difference": 0.133, "mean_absolute_difference_as_percent_of_the_mean_size": 8.5, "mean_absolute_difference_in_changes_between_members_as_percent_of_their_mean_size": 8.4}}}, {"quantity": "activation energy in the easiest direction less the perfect crystal's, in eV", "methods_and_checks": ["r²SCAN forms and saddles in the DFT code, from a learned potential's search, with the other methods as single points on those structures, scaled to their own lattices. They're at 0 K, with one defect in a small periodic cell. Each activation energy counts from the lowest state in its own cell, so a boundary that binds the mover can have a higher one than the crystal and still carry more. H, B, C, N and O were made to travel only as interstitials. This sort missed its lab check, of activation energies in metals. Differences between guests in one metal were off by 0.41 eV, or 148% of their measured size. Differences between metals' self-diffusion were off by 0.50 eV, or 54% of their measured size. Most guests' measurements are of the triple product, which includes segregation, and were compared with the route's top over the guest in the perfect crystal. The median of three of our higher-energy boundaries stood for a polycrystal. Each was taken in its easiest direction, though a real polycrystal needs the harder ones too."], "members": [{"member": "Σ13 (31-40)[0001] symmetric tilt boundary", "r²SCAN": -0.62, "PBEsol": -0.55, "RPBE": -0.59}, {"member": "(10-11)[1-210] symmetric tilt boundary", "r²SCAN": -0.62, "PBEsol": -0.62, "RPBE": -0.59}, {"member": "(11-22)[1-100] symmetric tilt boundary", "r²SCAN": 0.47, "PBEsol": 0.58, "RPBE": 0.44}, {"member": "(10-13)[1-210] symmetric tilt boundary", "r²SCAN": 0.52, "PBEsol": 0.64, "RPBE": 0.48}, {"member": "(10-12)[1-210] symmetric tilt boundary", "r²SCAN": -0.89, "PBEsol": -0.92, "RPBE": -0.86}, {"member": "(11-21)[1-100] symmetric tilt boundary", "r²SCAN": -0.63, "PBEsol": -0.63, "RPBE": -0.59}, {"member": "(20-21)[1-210] symmetric tilt boundary", "r²SCAN": -0.78, "PBEsol": -0.79, "RPBE": -0.75}, {"member": "Σ7 (0001) twist boundary", "r²SCAN": 0.43, "PBEsol": 0.45, "RPBE": 0.37}, {"member": "Σ7 (21-30)[0001] symmetric tilt boundary", "r²SCAN": -0.63, "PBEsol": -0.57, "RPBE": -0.6}, {"member": "(11-23)[1-100] symmetric tilt boundary", "r²SCAN": -0.51, "PBEsol": -0.39, "RPBE": -0.46}, {"member": "(21-31) twin boundary", "r²SCAN": -0.76, "PBEsol": -0.68, "RPBE": -0.71}, {"member": "(11-24)[1-100] symmetric tilt boundary", "r²SCAN": 0.3, "PBEsol": 0.4, "RPBE": 0.24}], "agreement": {"margin": 0.05, "all methods": {"on_each_member's_sign": {"agree": 12, "disagree": 0}, "on_each_pair's_order": {"agree": 55, "disagree": 0, "too_close_to_tell": 11}}, "PBEsol against r²SCAN": {"on_each_member's_sign": {"agree": 12, "disagree": 0}, "on_each_pair's_order": {"agree": 55, "disagree": 0, "too_close_to_tell": 11}, "mean_difference": 0.0533, "mean_absolute_difference_as_percent_of_the_mean_size": 10.1, "mean_absolute_difference_in_changes_between_members_as_percent_of_their_mean_size": 10.7}, "RPBE against r²SCAN": {"on_each_member's_sign": {"agree": 12, "disagree": 0}, "on_each_pair's_order": {"agree": 57, "disagree": 0, "too_close_to_tell": 9}, "mean_difference": 0.00833, "mean_absolute_difference_as_percent_of_the_mean_size": 6.7, "mean_absolute_difference_in_changes_between_members_as_percent_of_their_mean_size": 7.6}}}, {"quantity": "activation energy of that mover's dilute flux in the easiest direction less the perfect crystal's, in eV (with the segregation energy counted)", "methods_and_checks": ["r²SCAN forms and saddles in the DFT code, from a learned potential's search, with the other methods as single points on those structures, scaled to their own lattices. They're at 0 K, with one defect in a small periodic cell. Each activation energy counts from the lowest state in its own cell, so a boundary that binds the mover can have a higher one than the crystal and still carry more. H, B, C, N and O were made to travel only as interstitials. This sort missed its lab check, of activation energies in metals. Differences between guests in one metal were off by 0.41 eV, or 148% of their measured size. Differences between metals' self-diffusion were off by 0.50 eV, or 54% of their measured size. Most guests' measurements are of the triple product, which includes segregation, and were compared with the route's top over the guest in the perfect crystal. The median of three of our higher-energy boundaries stood for a polycrystal. Each was taken in its easiest direction, though a real polycrystal needs the harder ones too."], "members": [{"member": "Σ13 (31-40)[0001] symmetric tilt boundary", "r²SCAN": -2.43, "PBEsol": -2.51, "RPBE": -2.23}, {"member": "(10-11)[1-210] symmetric tilt boundary", "r²SCAN": -1.14, "PBEsol": -1.17, "RPBE": -1.06}, {"member": "(11-22)[1-100] symmetric tilt boundary", "r²SCAN": -1.05, "PBEsol": -1.04, "RPBE": -0.97}, {"member": "(10-13)[1-210] symmetric tilt boundary", "r²SCAN": -1.46, "PBEsol": -1.43, "RPBE": -1.33}, {"member": "(10-12)[1-210] symmetric tilt boundary", "r²SCAN": -1.85, "PBEsol": -1.93, "RPBE": -1.72}, {"member": "(11-21)[1-100] symmetric tilt boundary", "r²SCAN": -0.98, "PBEsol": -0.98, "RPBE": -0.91}, {"member": "(20-21)[1-210] symmetric tilt boundary", "r²SCAN": -2.34, "PBEsol": -2.44, "RPBE": -2.19}, {"member": "Σ7 (0001) twist boundary", "r²SCAN": -0.9, "PBEsol": -0.9, "RPBE": -0.85}, {"member": "Σ7 (21-30)[0001] symmetric tilt boundary", "r²SCAN": -2.59, "PBEsol": -2.65, "RPBE": -2.36}, {"member": "(11-23)[1-100] symmetric tilt boundary", "r²SCAN": -2.59, "PBEsol": -2.65, "RPBE": -2.39}, {"member": "(21-31) twin boundary", "r²SCAN": -3.03, "PBEsol": -3.14, "RPBE": -2.8}, {"member": "(11-24)[1-100] symmetric tilt boundary", "r²SCAN": -2.01, "PBEsol": -2.12, "RPBE": -1.87}], "agreement": {"margin": 0.05, "all methods": {"on_each_member's_sign": {"agree": 12, "disagree": 0}, "on_each_pair's_order": {"agree": 64, "disagree": 0, "too_close_to_tell": 2}}, "PBEsol against r²SCAN": {"on_each_member's_sign": {"agree": 12, "disagree": 0}, "on_each_pair's_order": {"agree": 65, "disagree": 0, "too_close_to_tell": 1}, "mean_difference": -0.0492, "mean_absolute_difference_as_percent_of_the_mean_size": 3.0, "mean_absolute_difference_in_changes_between_members_as_percent_of_their_mean_size": 6.7}, "RPBE against r²SCAN": {"on_each_member's_sign": {"agree": 12, "disagree": 0}, "on_each_pair's_order": {"agree": 64, "disagree": 0, "too_close_to_tell": 2}, "mean_difference": 0.141, "mean_absolute_difference_as_percent_of_the_mean_size": 7.6, "mean_absolute_difference_in_changes_between_members_as_percent_of_their_mean_size": 8.5}}}]}